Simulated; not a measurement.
{"series": "NH₂ replaced by X (1.0 per nm², or 1/12 for each (1×1) cell of the unreconstructed face), on AlN(0001), with NH₂ on three in four of the top Al atoms and NH₃ on the rest", "what_changes": "the halogen X", "about": "These values are gathered from the members' own records, and the series may have further members that aren't given here. A pair of members is compared in the methods that have both. The methods disagree on it if two put it in opposite orders, each by more than any stated margin, and it's otherwise too close to tell if one is within that margin. Signs are counted likewise. A percentage is null where the mean size is within the margin. Agreement between methods doesn't show that they're right.", "quantities": [{"quantity": "the mean energy of NH₂(surface) + HX(g) → X(surface) + NH₃(g), in eV", "methods_and_checks": ["r²SCAN+rVV10, on the lowest structures that a search on learned potentials and DFT's relaxations found. A mean or a change counts from the starting surface. RPBE, rev-vdW-DF2 and HSE06 are single points on the r²SCAN+rVV10 structures and lattice, and of those only rev-vdW-DF2 has dispersion. The cell keeps the untreated lattice, so a modified layer can be strained. Energies have no zero-point, thermal or spin–orbit terms, and none is a barrier. These values haven't been checked against measurements."], "members": [{"member": "F", "note": "The added atoms lie on the surface, and break none of its back bonds.", "r²SCAN+rVV10": -1.72, "RPBE": -1.93, "rev-vdW-DF2": -1.66, "HSE06": -1.76}, {"member": "Cl", "note": "The added atoms lie on the surface, and break none of its back bonds.", "r²SCAN+rVV10": -1.14, "RPBE": -1.06, "rev-vdW-DF2": -1.09, "HSE06": -1.12}, {"member": "Br", "note": "The added atoms lie on the surface, and break none of its back bonds.", "r²SCAN+rVV10": -0.94, "RPBE": -0.78, "rev-vdW-DF2": -0.87, "HSE06": -0.9}], "agreement": {"margin": 0.03, "all methods": {"on_each_member's_sign": {"agree": 3, "disagree": 0}, "on_each_pair's_order": {"agree": 3, "disagree": 0}}, "RPBE against r²SCAN+rVV10": {"on_each_member's_sign": {"agree": 3, "disagree": 0}, "on_each_pair's_order": {"agree": 3, "disagree": 0}, "mean_difference": 0.01, "mean_absolute_difference_as_percent_of_the_mean_size": 11.8, "mean_absolute_difference_in_changes_between_members_as_percent_of_their_mean_size": 47.4}, "rev-vdW-DF2 against r²SCAN+rVV10": {"on_each_member's_sign": {"agree": 3, "disagree": 0}, "on_each_pair's_order": {"agree": 3, "disagree": 0}, "mean_difference": 0.06, "mean_absolute_difference_as_percent_of_the_mean_size": 4.7, "mean_absolute_difference_in_changes_between_members_as_percent_of_their_mean_size": 2.6}, "HSE06 against r²SCAN+rVV10": {"on_each_member's_sign": {"agree": 3, "disagree": 0}, "on_each_pair's_order": {"agree": 3, "disagree": 0}, "mean_difference": 0.00667, "mean_absolute_difference_as_percent_of_the_mean_size": 2.6, "mean_absolute_difference_in_changes_between_members_as_percent_of_their_mean_size": 10.3}}}, {"quantity": "the rise of the vacuum level over the slab's inside, in eV", "methods_and_checks": ["r²SCAN+rVV10, on the lowest structures that a search on learned potentials and DFT's relaxations found. A mean or a change counts from the starting surface. RPBE, rev-vdW-DF2 and HSE06 are single points on the r²SCAN+rVV10 structures and lattice, and of those only rev-vdW-DF2 has dispersion. The cell keeps the untreated lattice, so a modified layer can be strained. Energies have no zero-point, thermal or spin–orbit terms, and none is a barrier. These values haven't been checked against measurements."], "members": [{"member": "F", "r²SCAN+rVV10": 0.37, "RPBE": 0.36, "rev-vdW-DF2": 0.36, "HSE06": 0.38}, {"member": "Cl", "r²SCAN+rVV10": 0.53, "RPBE": 0.51, "rev-vdW-DF2": 0.51, "HSE06": 0.54}, {"member": "Br", "r²SCAN+rVV10": 0.6, "RPBE": 0.57, "rev-vdW-DF2": 0.57, "HSE06": 0.61}], "agreement": {"margin": 0.03, "all methods": {"on_each_member's_sign": {"agree": 3, "disagree": 0}, "on_each_pair's_order": {"agree": 3, "disagree": 0}}, "RPBE against r²SCAN+rVV10": {"on_each_member's_sign": {"agree": 3, "disagree": 0}, "on_each_pair's_order": {"agree": 3, "disagree": 0}, "mean_difference": -0.02, "mean_absolute_difference_as_percent_of_the_mean_size": 4.0, "mean_absolute_difference_in_changes_between_members_as_percent_of_their_mean_size": 8.7}, "rev-vdW-DF2 against r²SCAN+rVV10": {"on_each_member's_sign": {"agree": 3, "disagree": 0}, "on_each_pair's_order": {"agree": 3, "disagree": 0}, "mean_difference": -0.02, "mean_absolute_difference_as_percent_of_the_mean_size": 4.0, "mean_absolute_difference_in_changes_between_members_as_percent_of_their_mean_size": 8.7}, "HSE06 against r²SCAN+rVV10": {"on_each_member's_sign": {"agree": 3, "disagree": 0}, "on_each_pair's_order": {"agree": 3, "disagree": 0}, "mean_difference": 0.01, "mean_absolute_difference_as_percent_of_the_mean_size": 2.0, "mean_absolute_difference_in_changes_between_members_as_percent_of_their_mean_size": 0.0}}}]}